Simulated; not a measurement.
{"title": "Ordered monolayers of R–COOH (R = 1H,1H,2H,2H-perfluorodecyl) on bare TiC(100)", "method": "Plane-wave PAW DFT in VASP 6.6.1, at 0 K with no vibrations. rev-vdW-DF2 relaxed the structures, and r²SCAN+rVV10, optB88-vdW and BEEF-vdW are single points on those. The three vdW-DFs use VASP's recommended PAW datasets at 500 eV, and r²SCAN+rVV10 harder ones at 600 eV. The single points have real-space projectors, a dipole correction and on a metal a finer mesh of k-points than the relaxations. Smearing is Gaussian, of 0.15 eV on a metal and otherwise 0.03, and energies are extrapolated to none. At each density, rigid molecules with extended chains were packed from random starts, the learned potential PET-MAD-S with D3 relaxed and varied the best of those, and DFT relaxed the lowest few. The free molecule is the lowest of up to four conformers, with its chain extended.", "known_errors": "This kind of calculation missed our marks against measured monolayers, each of which was compared at its measured density, or else at the one with the lowest energy per molecule. For 33 layers the change of work function was off by 0.5 to 0.6 eV (69 to 87%, by the functional), mostly too negative, which is about as poor as guessing one value. Only 8 of those were measured from a clean face, and there rev-vdW-DF2 was off by 0.4 eV (56%). The tilts of 22 were off by 23° (109%), mostly too large. The thicknesses of 13 were off by 18%, and the densities of 18 by 19%, both mostly too small. The energies are unchecked. A second, harder search of 55 random layers found a packing over 0.1 eV lower for 3 of them, by up to 0.3 eV (16%). It moved their changes of work function, which depend strongly on the packing, by about 0.14 eV (12%) on average, and by up to 1.6 eV. Finer k-points moved 16 layers' energies by at most 0.02 eV (0.3% on average). The layer is a perfect crystal with at most three molecules in its cell, on a flat face. So small a cell can space the heads unevenly, which overstates a layer's crowding. A real layer has disordered chains, domains and pinholes, and may rebuild the face, as thiolates do on Cu, Ag and Au by binding adatoms. The search started from the stated form of the head, with acidic protons free to move, so another form may be lower. No barrier to forming the layer, or to its falling apart, was calculated. The energies leave out the entropy that a gas loses on binding, and any solvent, so they don't by themselves say which density forms. ", "face": {"name": "bare TiC(100)", "made": "The slab was cut from the bulk crystal, with 4 atomic layers. The lowest 2 are held at the bulk's places. It keeps the lattice constants of r²SCAN+rVV10, and was relaxed again in each layer's own cell.", "known_error": "This slab is thin: with four more planes, two layers' changes of work function moved by 0.10 and 0.06 eV (5 and 19%), and the energy moved by at most 0.05 eV (4%)."}, "molecule": {"formula": "C₁₁H₅F₁₇O₂", "smiles": "OC(=O)CCC(F)(F)C(F)(F)C(F)(F)C(F)(F)C(F)(F)C(F)(F)C(F)(F)C(F)(F)F", "R": "1H,1H,2H,2H-perfluorodecyl"}, "equation": "R–COOH → RCOO* + ½ H₂", "notation": "* marks what is on the face, and a negative energy is downhill from the clean face and the gas. A tilt is from the face's normal, and the thickness runs from the clean face's highest atom to each molecule's highest, both other than H, and is averaged over the cell's molecules. The change of work function is that of the vacuum level over the face, against that under the slab.", "layers": [{"molecules_per_nm²": 3.57, "area_per_molecule_Å²": 28.0, "molecules_in_the_cell": 2, "k_points": "5×7", "energy_of_the_equation_per_molecule_eV": {"rev-vdW-DF2": -1.61, "r²SCAN+rVV10": -1.9, "optB88-vdW": -2.29, "BEEF-vdW": -1.63}, "energy_per_area_in_rev-vdW-DF2_eV_per_nm²": -5.8, "change_of_work_function_eV": {"rev-vdW-DF2": 1.61, "r²SCAN+rVV10": 1.65, "optB88-vdW": 1.65, "BEEF-vdW": 1.78}, "work_function_of_the_clean_slab_eV": {"rev-vdW-DF2": 4.7, "r²SCAN+rVV10": 4.54, "optB88-vdW": 4.69, "BEEF-vdW": 4.64}, "tilt_of_each_tail_degrees": [32, 31], "thickness_Å": 15.1, "gauche_bonds_within_the_cell's_tails": 0, "each_molecule's_bonds_to_the_face_Å": ["O–Ti 2.07, O–Ti 2.09", "O–Ti 2.05, O–Ti 2.05"], "packings_relaxed_with_the_potential": 78, "DFT's_other_packings_above_it_eV_per_molecule": [0.05]}, {"molecules_per_nm²": 3.06, "area_per_molecule_Å²": 32.7, "molecules_in_the_cell": 2, "k_points": "4×6", "energy_of_the_equation_per_molecule_eV": {"rev-vdW-DF2": -1.6, "r²SCAN+rVV10": -1.79, "optB88-vdW": -2.2, "BEEF-vdW": -1.6}, "energy_per_area_in_rev-vdW-DF2_eV_per_nm²": -4.9, "change_of_work_function_eV": {"rev-vdW-DF2": 1.21, "r²SCAN+rVV10": 1.25, "optB88-vdW": 1.25, "BEEF-vdW": 1.36}, "work_function_of_the_clean_slab_eV": {"rev-vdW-DF2": 4.69, "r²SCAN+rVV10": 4.55, "optB88-vdW": 4.7, "BEEF-vdW": 4.65}, "tilt_of_each_tail_degrees": [37, 33], "thickness_Å": 13.9, "gauche_bonds_within_the_cell's_tails": 1, "each_molecule's_bonds_to_the_face_Å": ["O–Ti 2.06, O–Ti 2.06", "O–Ti 2.05, O–Ti 2.10"], "packings_relaxed_with_the_potential": 80, "DFT's_other_packings_above_it_eV_per_molecule": [0.0, 0.05]}, {"molecules_per_nm²": 2.68, "area_per_molecule_Å²": 37.3, "molecules_in_the_cell": 1, "k_points": "7×7", "energy_of_the_equation_per_molecule_eV": {"rev-vdW-DF2": -1.59, "r²SCAN+rVV10": -1.77, "optB88-vdW": -2.17, "BEEF-vdW": -1.64}, "energy_per_area_in_rev-vdW-DF2_eV_per_nm²": -4.3, "change_of_work_function_eV": {"rev-vdW-DF2": 1.13, "r²SCAN+rVV10": 1.15, "optB88-vdW": 1.17, "BEEF-vdW": 1.27}, "work_function_of_the_clean_slab_eV": {"rev-vdW-DF2": 4.7, "r²SCAN+rVV10": 4.54, "optB88-vdW": 4.69, "BEEF-vdW": 4.64}, "tilt_of_each_tail_degrees": [48], "thickness_Å": 12.9, "gauche_bonds_within_the_cell's_tails": 0, "each_molecule's_bonds_to_the_face_Å": ["O–Ti 2.06, O–Ti 2.07"], "packings_relaxed_with_the_potential": 79, "DFT's_other_packings_above_it_eV_per_molecule": [0.01, 0.06]}], "between_the_densities": {"molecules_per_nm²_with_the_lowest_energy_per_molecule": {"rev-vdW-DF2": 3.57, "r²SCAN+rVV10": 3.57, "optB88-vdW": 3.57, "BEEF-vdW": 2.68}, "one_density_is_within_0.05_eV_of_the_lowest_in_every_method": true, "energy_of_each_added_molecule_eV": {"from 2.68 to 3.06 per nm²": {"rev-vdW-DF2": -1.7, "r²SCAN+rVV10": -1.9, "optB88-vdW": -2.4, "BEEF-vdW": -1.3}, "from 3.06 to 3.57 per nm²": {"rev-vdW-DF2": -1.7, "r²SCAN+rVV10": -2.5, "optB88-vdW": -2.8, "BEEF-vdW": -1.8}}, "note": "An added molecule's energy is a small difference between two layers, which magnifies their errors several times."}, "structure_of_one_layer": {"molecules_per_nm²": 3.06, "cell_Å": [[-5.932, 7.626, 0.0], [-5.931, -3.389, 0.0], [0.0, 0.0, 42.0]], "atoms_Å": ["Ti -6.36 -1.27 1.00 held", "C -4.24 -0.85 1.00 held", "Ti -4.24 -0.85 3.16 held", "C -2.12 -0.42 3.16 held", "Ti -2.13 -0.44 5.31", "C 0.00 0.00 5.30", "Ti -0.01 -0.00 7.37", "C -2.91 3.79 7.44", "Ti -4.66 1.27 1.00 held", "C -2.54 1.69 1.00 held", "Ti -2.54 1.69 3.16 held", "C -6.36 -1.27 3.16 held", "Ti -6.34 -1.27 5.30", "C -4.23 -0.85 5.31", "Ti -4.24 -0.85 7.56", "C -7.19 2.96 7.50", "Ti -9.74 4.66 1.00 held", "C -7.63 5.08 1.00 held", "Ti -7.63 5.08 3.16 held", "C -5.51 5.51 3.16 held", "Ti -5.50 5.49 5.32", "C -9.32 2.54 5.31", "Ti -9.34 2.55 7.54", "C -6.36 -1.27 7.49", "Ti -2.12 -0.42 1.00 held", "C 0.00 0.00 1.00 held", "Ti 0.00 0.00 3.16 held", "C -9.74 4.66 3.16 held", "Ti -9.73 4.67 5.33", "C -7.64 5.08 5.31", "Ti -7.62 5.09 7.54", "C -4.66 1.27 7.49", "Ti -7.20 2.97 1.00 held", "C -5.08 3.39 1.00 held", "Ti -5.08 3.39 3.16 held", "C -2.97 3.81 3.16 held", "Ti -2.99 3.83 5.32", "C -6.77 0.85 5.31", "Ti -6.78 0.84 7.39", "C -9.78 4.63 7.45", "Ti -5.51 5.51 1.00 held", "C -9.32 2.54 1.00 held", "Ti -9.32 2.54 3.16 held", "C -7.20 2.97 3.16 held", "Ti -7.21 2.98 5.33", "C -5.08 3.40 5.31", "Ti -5.09 3.38 7.56", "C -2.10 -0.38 7.44", "Ti -2.97 3.81 1.00 held", "C -6.78 0.85 1.00 held", "Ti -6.78 0.85 3.16 held", "C -4.66 1.27 3.16 held", "Ti -4.66 1.27 5.32", "C -2.55 1.69 5.30", "Ti -2.53 1.70 7.37", "C -5.55 5.53 7.44", "O -3.87 -1.09 9.57", "C -2.90 -1.66 10.16", "O -1.98 -2.31 9.56", "C -2.81 -1.52 11.66", "C -1.37 -1.64 12.17", "C -1.30 -1.32 13.65", "F -2.12 -2.17 14.36", "F -1.74 -0.03 13.88", "C 0.14 -1.42 14.25", "F 0.50 -2.74 14.27", "F 1.01 -0.77 13.40", "C 0.31 -0.81 15.68", "F 0.40 0.55 15.57", "F -0.79 -1.11 16.43", "C 1.57 -1.34 16.45", "F 1.29 -2.59 16.91", "F 2.62 -1.41 15.57", "C 1.99 -0.43 17.66", "F 2.68 0.64 17.18", "F 0.87 0.01 18.30", "C 2.89 -1.19 18.70", "F 2.08 -1.95 19.50", "F 3.75 -2.02 18.04", "C 3.74 -0.25 19.61", "F 4.77 0.26 18.88", "F 2.95 0.78 20.05", "C 4.35 -0.94 20.87", "F 3.40 -1.22 21.78", "F 5.25 -0.09 21.44", "F 4.99 -2.08 20.53", "H -3.45 -2.31 12.11", "H -3.26 -0.56 11.95", "H -0.71 -0.94 11.63", "H -0.97 -2.65 12.01", "O -3.60 5.61 9.55", "C -3.95 4.52 10.12", "O -4.72 3.65 9.61", "C -3.24 4.21 11.43", "C -1.74 4.26 11.08", "C -0.77 3.75 12.11", "F 0.51 3.87 11.57", "F -0.98 2.40 12.35", "C -0.76 4.49 13.48", "F -0.90 5.83 13.24", "F -1.84 4.07 14.21", "C 0.56 4.27 14.31", "F 0.94 2.97 14.19", "F 1.54 5.06 13.76", "C 0.44 4.61 15.83", "F -0.19 5.82 15.97", "F -0.34 3.64 16.41", "C 1.82 4.68 16.57", "F 2.54 3.56 16.27", "F 2.49 5.78 16.11", "C 1.75 4.79 18.14", "F 1.21 6.01 18.46", "F 0.95 3.81 18.64", "C 3.15 4.65 18.84", "F 3.51 3.34 18.83", "F 4.10 5.36 18.16", "C 3.18 5.15 20.32", "F 3.08 6.49 20.38", "F 4.35 4.78 20.88", "F 2.17 4.60 21.03", "H -3.54 3.22 11.79", "H -3.49 4.96 12.19", "H -1.45 5.29 10.81", "H -1.55 3.63 10.19"]}, "run_times": ["rev-vdW-DF2 relaxation of a molecule in VASP, with the learned potential PET-MAD-S choosing the steps, 2 runs (35 atoms): 858 to 1,319 s each on 32 vCPUs (AMD EPYC).", "single points of a molecule in VASP, in rev-vdW-DF2, optB88-vdW, BEEF-vdW (35 atoms): 770 s on 32 vCPUs (Intel Xeon).", "single points of a molecule in VASP, in r²SCAN+rVV10 (35 atoms): 726 s on 32 vCPUs (AMD EPYC).", "rev-vdW-DF2 relaxation of a molecule in VASP, with the learned potential PET-MAD-S choosing the steps (2 atoms): 160 s on 8 vCPUs (AMD EPYC).", "single points of a molecule in VASP, in rev-vdW-DF2, optB88-vdW, BEEF-vdW (2 atoms): 206 s on 8 vCPUs (AMD EPYC).", "single points of a molecule in VASP, in r²SCAN+rVV10 (2 atoms): 183 s on 8 vCPUs (AMD EPYC).", "search over packings with the learned potential PET-MAD-S and D3, 2 runs (116 to 124 atoms): 624 to 915 s each on 32 vCPUs (AMD EPYC, Intel Xeon).", "rev-vdW-DF2 relaxation in VASP, with the learned potential PET-MAD-S choosing the steps, 11 runs (56 to 124 atoms): 1,302 to 6,786 s each on 32 vCPUs (AMD EPYC, Intel Xeon).", "rev-vdW-DF2 relaxation in VASP, with the learned potential PET-MAD-S choosing the steps, 7 runs (32 to 48 atoms): 1,473 to 2,529 s each on 16 vCPUs (AMD EPYC, Intel Xeon).", "single points in VASP, in rev-vdW-DF2, optB88-vdW, BEEF-vdW, 6 runs (56 to 124 atoms): 2,322 to 8,644 s each on 32 vCPUs (AMD EPYC, Intel Xeon).", "single points in VASP, in rev-vdW-DF2, optB88-vdW, BEEF-vdW, 4 runs (32 to 48 atoms): 2,096 to 5,733 s each on 16 vCPUs (AMD EPYC, Intel Xeon).", "single points in VASP, in r²SCAN+rVV10, 6 runs (32 to 124 atoms): 3,164 to 16,262 s each on 32 vCPUs (AMD EPYC).", "single points in VASP, in rev-vdW-DF2, with spin, 3 runs (66 to 124 atoms): 1,025 to 3,498 s each on 32 vCPUs (AMD EPYC).", "search over packings with the learned potential PET-MAD-S and D3 (66 atoms): 276 s on 16 vCPUs (Intel Xeon)."]}